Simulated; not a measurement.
{"film": "amorphous InGaZnO₄", "defect": "one added O", "series": "Added O atoms in amorphous InGaZnO₄, from site to site", "method": "Plane-wave PAW DFT in our DFT code, at the one k-point (¼, ¼, ¼) and at the film's own fixed lattice. r²SCAN found the structures, with the middle of a smooth cutoff at 330 eV in the searches and then at 540 eV. HSE06, DD-PBE0 and HISS are single points at those structures, at 510 eV. DD-PBE0 has 1/ε∞ = 0.276 of exact exchange, by the film's calculated ε∞, and HISS is a double range-separated hybrid. An even number of electrons was relaxed without spin, and then tested for a lower magnetic state in r²SCAN, but in the hybrids only at a peroxide's saddles with a narrow gap. \"HSE06, relaxed\" is no single point, but has each structure converged again in HSE06. At each charge DFT relaxed starting structures about the site. Where a first round of those gave a form of the wanted sort, with an even number of electrons, a learned potential proposed more. The lowest form of that sort was taken, which needn't be the lowest in the cell. Where hops were searched, it then settled, step by step, into any lower minimum that it reaches with its charge kept, either over less than 0.2 eV or, if that minimum is no hop away, by a way no higher than its lowest hop. The film wasn't annealed about it. At −2 the added O is an oxide ion like the rest, and is taken to be the one that is left over when all O are matched to the perfect film's sites by the least movement. At 0 two O are bonded, as a peroxide. The first starts lay within about 3.5 Å of the chosen O, and were followed wherever they relaxed to. The charge −1, which has one hole within 4.2 Å of the added O, was searched from their forms. A single hole counts as trapped if two atoms have at least 0.45 of its spin in r²SCAN, by Hirshfeld's moments. r²SCAN tends to spread a hole, and to distort the film too little about it. It may find none where a hybrid would, and the hybrids' single points may bind one too weakly. That, or a missed form, would make the correlation energy U too low. So a hole was also relaxed in HSE06 directly, with the metals pushed back from one O near the defect, and the spin set there. It began from r²SCAN's lowest minimum, or from the form with no hole, and r²SCAN's starts may include its result. In \"HSE06, relaxed\", levels and comparisons between sites take the lower of the two forms, unless that hole went over 4.2 Å away. Where it's over 0.1 eV the lower, those comparisons leave out the other methods' values that involve this charge, as a film's means always do. They leave out those values in every method where HSE06's hole didn't stay at the defect, and r²SCAN's lies over 0.2 eV above one that spread or went elsewhere. A hop moves the defect by over 1.5 Å, or changes which anions are bonded to each other. It keeps its charge all the way, and in r²SCAN has a barrier back of at least 0.15 eV. Ways on which the charge leaves for a band weren't aimed at, and don't count. An oxide ion often moves by pushing on the next, so any O within 3 Å of it may make that move. But where the spare's own place moves no more than 1.5 Å, it's called a rearrangement, and isn't ranked among the ion's hops. A peroxide's paths were searched without spin, so a lower one on which its two holes part would be missed. A hop's barrier is r²SCAN's highest saddle over the start, with no zero-point energy or correction for images. Where it has several, those within 0.1 eV of that one were tested too, and some lower ones, as where its prefactor is large. So was every saddle at which a peroxide's bond is over 1.6 Å long, or shared with a third O, as the hybrids raise those. Its rate adds the waiting time over any of them that lengthens the wait by a quarter or more in some method. An untested one may still be the slowest. A rate is along that one way, and counts no time in any minimum but the start. A hop's end may fall further. A single hop may be undone, so these aren't the activation energies of diffusion. Climbing-image nudged elastic bands (NEBs) ran towards the likeliest neighbouring minima. A saddle was sought at each hump, and any that converged was relaxed down both sides, until saddles, or NEBs with no hump, joined the two ends, or a few rounds had run. The lowest hops found are given, with each sort of end in turn. Rates are from harmonic transition-state theory with quantum modes and no thermal expansion, times Skodje and Truhlar's tunnelling factor for a parabolic barrier. A prefactor is one saddle's rate divided by exp(−barrier/kT), so it includes the zero-point energy, which the barrier leaves out. Every method's rate has r²SCAN's prefactor, in which any other mode within 15 cm⁻¹ of zero counts as 15. The modes are the whole cell's, at the lower cutoff. Structures and charges are r²SCAN's. A way that was still unjoined after a few rounds of NEBs was dropped, unless those put it under every joined hop, in which case more were run. In, Ga and Zn count as bonded to O, F or N within 2.65, 2.35 and 2.5 Å, and to Cl within 0.35 more. Two anions are bonded within 2.1 Å, or 2.3 with Cl. A metal's count of O leaves out an added O₂. Its bond to O is broken or made if it passes that length by 0.15 Å on both sides.", "film's_making": "The film is modelled by 8 cubic, periodic and stoichiometric cells of 168 atoms, with no surface and no hydrogen of their own. A learned potential cooled each from a melt, at 10 K/ps from 1,900 to 700 K, at no pressure. r²SCAN relaxed the cells to zero pressure, though a cube keeps a shear stress of about 1 GPa, and aged them: it put a vacancy (neutral, and +2) or a proton at each O, or a hydride beside each metal atom, relaxed, undid that and relaxed again, and kept any form that was over 0.04 eV lower with no O–O or metal–metal bond. A wider search can still find lower ones. A sputtered or ALD film isn't made so, and its structure may differ.", "known_errors": "At 14 sites of seven such defects in two compositions, r²SCAN's search was repeated with about twice the starts and paths. Two, of F and Cl in an O's place, found lower starts and hadn't ended. Of the others' 14 lowest barriers, eight stayed within 0.05 eV, and six fell, by 3 to 23%, so a lower hop is often missed. Converged again in cells four times as large, in r²SCAN at the lower cutoff, 13 barriers moved by 0.06 eV (root mean square; 4% of their mean), and one of them by about 20%. Another, which moves 26 atoms, didn't converge there. At the same structures, 94 r²SCAN barriers, none of them O₂'s, differed in VASP by 0.05 eV (root mean square; 4% of their mean), and the oxide ion's by 9%. Against the RPA at the same structures, 131 barriers of F, Cl, N₂ and the oxide ion differed by 8% in r²SCAN, 4% in HSE06, 5% in DD-PBE0 and 14% in HISS (root mean squares, over their mean of 1.3 eV). But 31 of a peroxide were on average 5% under the RPA's in r²SCAN, and 28% over it in HSE06, 33% in DD-PBE0 and 55% in HISS. These defects' prefactors weren't tested, and nor was the harmonic approximation.", "lab_check": "We know of no measured barrier or rate that is surely this defect's, so these values are unchecked.", "cell": {"atoms": "In24 Ga24 Zn24 O96", "side_Å": 12.92, "film's_density_g/cm³": 5.84}, "site": "cell 8, site 160, an O that was chosen at random, apart from its cell's others", "charges": [{"charge": "−2", "start": {"it_is": "an oxide ion", "its_anions": [{"atom": "O", "its_metals_(and_how_many_O_each_has)": "Zn at 1.95 Å (4 O), Zn at 1.99 Å (4 O), Ga at 2.01 Å (5 O), In at 2.43 Å (5 O)", "Bader_charge_e": -1.31}]}, "other_charges'_lowest_forms,_with_electrons_at_the_conduction_edge": {"0": {"away_Å": 1.4, "over_this_start,_with_that_move_but_no_barrier_eV": {"r²SCAN": 1.96, "HSE06": 2.35, "DD-PBE0": 3.17, "HISS": 3.21, "HSE06, relaxed": 2.41}}, "−1": {"away_Å": 0.7, "over_this_start,_with_that_move_but_no_barrier_eV": {"r²SCAN": 1.15, "HSE06": 1.51, "DD-PBE0": 1.89, "HISS": 1.81, "HSE06, relaxed": 1.47}}}, "search": "22 relaxations at neighbouring places, 16 NEBs and 14 saddles, some of which may be the same", "hops": [{"hop": "the spare oxide ion moves on", "the_spare's_place_moves,_whichever_O_takes_it,_by_Å": 2.23, "saddles_on_the_way": 1, "film's_change": {"furthest_move": "O by 2.23 Å", "move_over_0.5_Å": "6 O, 2 Ga and 1 Zn", "bonds_broken": "1 In–O, 1 Ga–O and 1 Zn–O", "bonds_made": "2 In–O, 2 Ga–O and 2 Zn–O"}, "saddle": {"its_unstable_mode_moves_most": "O", "moving_O's_metals": "Ga at 1.82 Å (4 O), Zn at 1.90 Å (4 O), Zn at 2.46 Å (5 O)", "atoms_within_3.5_Å_of_the_moving_O_xyz": "O 0.00 0.00 0.00; Ga -1.33 -0.54 -1.11; Zn 1.44 -0.81 0.95; Zn 0.70 2.10 1.07; O 0.87 0.54 2.36; Ga 2.17 0.93 -1.37; O -2.35 1.00 -1.16; O 0.80 1.25 -2.51; Zn -2.34 1.64 0.71; O -2.35 -1.81 -0.18; O 2.92 -0.45 -0.39; O -0.90 2.88 0.10; Zn -1.95 -1.68 1.60; Zn -0.76 2.29 -1.85; O -0.76 -1.39 -2.62; O -2.40 0.19 2.12; O 2.17 2.52 -0.33; Zn -0.83 0.07 3.30", "imaginary_wavenumber_cm⁻¹": 79}, "end": {"it_is": "an oxide ion", "its_anions": [{"atom": "O", "its_metals_(and_how_many_O_each_has)": "Ga at 1.86 Å (4 O), Zn at 2.01 Å (4 O), Ga at 2.07 Å (5 O), Zn at 2.23 Å (5 O)", "Bader_charge_e": -1.33}]}, "end_over_the_start_eV": {"r²SCAN": 0.57, "HSE06": 0.72, "DD-PBE0": 0.75, "HISS": 0.92}, "barrier_eV": {"r²SCAN": 0.8, "HSE06": 0.9, "DD-PBE0": 0.9, "HISS": 0.93, "HSE06, relaxed": 0.89}, "barrier's_range_across_methods": {"eV": 0.13, "percent_of_their_mean": 15}, "zero-point_change_eV": -0.02, "rates": {"100 °C": {"prefactor_THz": 20.0, "log10_of_the_rate_per_second": {"r²SCAN": 2.5, "HSE06": 1.2, "DD-PBE0": 1.2, "HISS": 0.7, "HSE06, relaxed": 1.2}, "range_in_decades": 1.8}, "250 °C": {"prefactor_THz": 20.0, "log10_of_the_rate_per_second": {"r²SCAN": 5.6, "HSE06": 4.7, "DD-PBE0": 4.6, "HISS": 4.3, "HSE06, relaxed": 4.7}, "range_in_decades": 1.3}, "400 °C": {"prefactor_THz": 20.0, "log10_of_the_rate_per_second": {"r²SCAN": 7.3, "HSE06": 6.6, "DD-PBE0": 6.6, "HISS": 6.3, "HSE06, relaxed": 6.6}, "range_in_decades": 1.0}}, "notes": ["At the end, relaxing in HSE06 led to another structure, with a move of 0.8 Å, so that has no value.", "In HISS there is little or no barrier back, so the end wouldn't last."]}, {"hop": "the spare oxide ion moves on", "the_spare's_place_moves,_whichever_O_takes_it,_by_Å": 4.68, "saddles_on_the_way": 1, "film's_change": {"furthest_move": "O by 2.18 Å", "move_over_0.5_Å": "7 O, 6 Zn and 1 In", "bonds_broken": "1 In–O, 1 Ga–O and 6 Zn–O", "bonds_made": "1 In–O, 2 Ga–O and 6 Zn–O"}, "saddle": {"its_unstable_mode_moves_most": "O", "moving_O's_metals": "Zn at 1.82 Å (4 O), Ga at 1.86 Å (5 O), Zn at 2.19 Å (5 O)", "atoms_within_3.5_Å_of_the_moving_O_xyz": "O 0.00 0.00 0.00; Zn 1.07 1.26 0.75; Ga -1.78 -0.18 0.53; Zn 0.18 -1.92 -1.03; O -1.26 -2.09 0.39; Zn 0.37 1.15 -2.19; O -0.18 -0.71 -2.53; O 1.92 1.69 -0.97; Zn 0.26 -2.09 1.79; O -2.41 1.42 -0.29; O -1.77 0.20 2.41; O 1.66 -2.56 0.52; Zn -1.33 2.96 -0.18; O 1.87 1.38 2.47", "imaginary_wavenumber_cm⁻¹": 85}, "end": {"it_is": "an oxide ion", "its_anions": [{"atom": "O", "its_metals_(and_how_many_O_each_has)": "Zn at 1.92 Å (4 O), Ga at 1.96 Å (5 O), Zn at 2.03 Å (4 O), Ga at 2.05 Å (5 O)", "Bader_charge_e": -1.3}]}, "end_over_the_start_eV": {"r²SCAN": 0.74, "HSE06": 0.8, "DD-PBE0": 0.79, "HISS": 0.77, "HSE06, relaxed": 0.78}, "barrier_eV": {"r²SCAN": 1.23, "HSE06": 1.26, "DD-PBE0": 1.25, "HISS": 1.24, "HSE06, relaxed": 1.26}, "barrier's_range_across_methods": {"eV": 0.03, "percent_of_their_mean": 2}, "zero-point_change_eV": 0.0, "rates": {"100 °C": {"prefactor_THz": 30.0, "log10_of_the_rate_per_second": {"r²SCAN": -3.2, "HSE06": -3.6, "DD-PBE0": -3.5, "HISS": -3.2, "HSE06, relaxed": -3.5}, "range_in_decades": 0.4}, "250 °C": {"prefactor_THz": 35.0, "log10_of_the_rate_per_second": {"r²SCAN": 1.7, "HSE06": 1.4, "DD-PBE0": 1.5, "HISS": 1.6, "HSE06, relaxed": 1.4}, "range_in_decades": 0.3}, "400 °C": {"prefactor_THz": 37.0, "log10_of_the_rate_per_second": {"r²SCAN": 4.3, "HSE06": 4.1, "DD-PBE0": 4.2, "HISS": 4.3, "HSE06, relaxed": 4.1}, "range_in_decades": 0.2}}, "notes": ["Much of the cell rearranges on the way, so its barrier and prefactor may depend strongly on the cell's size."]}], "barriers_of_the_other_hops_that_were_found,_in_r²SCAN_at_the_lower_cutoff_eV": [1.25, 1.56]}, {"charge": "0", "start": {"it_is": "a peroxide ion", "bonds": ["O–O at 1.486 Å"], "its_anions": [{"atom": "O", "its_metals_(and_how_many_O_each_has)": "Ga at 1.88 Å (4 O), Zn at 1.98 Å (4 O)", "Bader_charge_e": -0.75}, {"atom": "O", "its_metals_(and_how_many_O_each_has)": "Zn at 2.02 Å (4 O), In at 2.45 Å (5 O)", "Bader_charge_e": -0.67}]}, "other_charges'_lowest_forms,_with_electrons_at_the_conduction_edge": {"−1": {"away_Å": 1.7, "over_this_start,_with_that_move_but_no_barrier_eV": {"r²SCAN": -0.8, "HSE06": -0.85, "DD-PBE0": -1.28, "HISS": -1.4, "HSE06, relaxed": -0.94}}, "−2": {"away_Å": 1.4, "over_this_start,_with_that_move_but_no_barrier_eV": {"r²SCAN": -1.96, "HSE06": -2.35, "DD-PBE0": -3.17, "HISS": -3.21, "HSE06, relaxed": -2.41}}}, "search": "36 relaxations at neighbouring places, 17 NEBs and 19 saddles, some of which may be the same", "hops": [{"hop": "the O–O bond passes to another pair of O", "saddles_on_the_way": 2, "film's_change": {"furthest_move": "O by 1.88 Å", "move_over_0.5_Å": "2 O", "bonds_broken": "1 In–O and 1 Zn–O", "bonds_made": "1 In–O, 1 Ga–O and 2 Zn–O"}, "saddle": {"its_unstable_mode_moves_most": "O", "bonds": ["O–O at 1.982 Å", "O–O at 1.963 Å"], "its_anions": [{"atom": "O", "its_metals_(and_how_many_O_each_has)": "Ga at 1.83 Å (4 O), Zn at 2.00 Å (5 O), Zn at 2.17 Å (5 O)", "Bader_charge_e": -1.04}, {"atom": "O", "its_metals_(and_how_many_O_each_has)": "Ga at 2.00 Å (5 O), Zn at 2.06 Å (5 O)", "Bader_charge_e": -0.66}, {"atom": "O", "its_metals_(and_how_many_O_each_has)": "Zn at 1.93 Å (4 O), Ga at 1.94 Å (5 O), Zn at 2.07 Å (4 O)", "Bader_charge_e": -1.03}], "moving_O's_metals": "Ga at 2.00 Å (5 O), Zn at 2.06 Å (5 O)", "atoms_within_3.5_Å_of_the_moving_O_xyz": "O 0.00 0.00 0.00; O -1.06 1.14 1.20; O 1.24 -1.26 -0.89; Ga -0.30 -0.51 1.91; Zn 1.71 0.86 -0.79; O 1.38 -1.38 1.94; Zn 0.22 2.57 1.40; O -2.04 -1.93 -0.89; O 1.31 2.81 -0.17; Ga 0.57 -1.75 -2.53; In -2.27 -0.42 -2.22; O -1.79 -1.56 2.20; Zn 2.03 -2.59 0.38; O 3.19 0.94 0.60; Zn 2.67 0.02 2.17", "imaginary_wavenumber_cm⁻¹": 277}, "end": {"it_is": "a peroxide ion", "bonds": ["O–O at 1.499 Å"], "its_anions": [{"atom": "O", "its_metals_(and_how_many_O_each_has)": "Zn at 1.96 Å (4 O)", "Bader_charge_e": -0.63}, {"atom": "O", "its_metals_(and_how_many_O_each_has)": "Ga at 1.86 Å (4 O), Zn at 2.00 Å (5 O)", "Bader_charge_e": -0.76}]}, "end_over_the_start_eV": {"r²SCAN": 0.21, "HSE06": 0.26, "DD-PBE0": 0.26, "HISS": 0.31, "HSE06, relaxed": 0.25}, "barrier_eV": {"r²SCAN": 0.8, "HSE06": 1.27, "DD-PBE0": 1.35, "HISS": 1.69, "HSE06, relaxed": 1.26}, "barrier's_range_across_methods": {"eV": 0.89, "percent_of_their_mean": 70}, "zero-point_change_eV": -0.06, "rates": {"100 °C": {"prefactor_THz": 11.0, "log10_of_the_rate_per_second": {"r²SCAN": 2.3, "HSE06": -4.1, "DD-PBE0": -5.1, "HISS": -9.7, "HSE06, relaxed": -4.0}, "range_in_decades": 12.0}, "250 °C": {"prefactor_THz": 8.2, "log10_of_the_rate_per_second": {"r²SCAN": 5.2, "HSE06": 0.7, "DD-PBE0": -0.1, "HISS": -3.3, "HSE06, relaxed": 0.7}, "range_in_decades": 8.6}, "400 °C": {"prefactor_THz": 7.2, "log10_of_the_rate_per_second": {"r²SCAN": 6.9, "HSE06": 3.4, "DD-PBE0": 2.8, "HISS": 0.2, "HSE06, relaxed": 3.4}, "range_in_decades": 6.7}}}], "barriers_of_the_other_hops_that_were_found,_in_r²SCAN_at_the_lower_cutoff_eV": [0.88, 1.13, 1.21, 1.32, 1.65, 1.65, 1.66], "notes": ["In r²SCAN, HSE06, DD-PBE0, HISS and relaxed HSE06, another charge's lowest form lies under the top of every hop that was found, so it may sooner change its charge in a film that has free electrons. Doing so in place may take more."]}], "note_on_the_runs": "A run of rough relaxations has up to four, with the time of all and the steps of the longest.", "run_times": ["rough r²SCAN relaxations of a search, in our DFT code, 15 runs (169 atoms): 556 to 1,649 s each on 4 vCPUs (AMD EPYC, Intel Xeon).", "rough r²SCAN bands, with their saddles and descents, in our DFT code, 33 runs (169 atoms): 259 to 3,816 s each on 4 vCPUs (AMD EPYC, Intel Xeon).", "r²SCAN saddle search and single point, in our DFT code, 3 runs (169 atoms): 332 to 826 s each on 8 vCPUs (AMD EPYC, Intel Xeon).", "single points in HSE06, DD-PBE0, HISS, with the search for lower states, in our DFT code, 6 runs (169 atoms): 42 to 70 s each on one H100.", "HSE06 saddle search and single point, in our DFT code, 3 runs (169 atoms): 31 to 33 s each on one H100.", "r²SCAN relaxation and single point, in our DFT code, 3 runs (169 atoms): 271 to 277 s each on 8 vCPUs (AMD EPYC).", "HSE06 relaxation and single point, in our DFT code, 3 runs (169 atoms): 29 to 43 s each on one H100.", "the whole cell's rough r²SCAN force constants, by finite differences, in our DFT code, 5 runs (169 atoms): 185 to 268 s each on one H100."]}